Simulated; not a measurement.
{"formula": "Sr5Ga9", "space_group": "R-3m", "property": "Bader charges", "method": {"name": "r²SCAN, with Bader's analysis of the density", "program": "our DFT code", "known_error": "In our tests on over 100 crystals, our DFT code's and VASP's mean charges of an element differed by 0.01 e in the median, and by about 0.3 e at most, in perchlorates, where our DFT code's match a calculation with all the electrons."}, "notes": ["Sites are numbered by element in the order of the structure's list, and are given only where an element's atoms differ by 0.05 e or more.", "A Bader charge is not an oxidation state: in a salt it's usually smaller, and in an alloy it also counts how the atoms share the space.", "Our own script averages the atoms' charges, and gives any maximum of the density on a bond between two like atoms of a non-metal or metalloid to those atoms.", "Electrons between the atoms, as in an electride, count as an atom's unless the density has a maximum there."], "caution": "The crystal's structure or ground state is in some doubt; see the notes after the results.", "structure": {"cell": {"a": 5.79, "c": 34.586}, "sites": [["Sr", "3a", 0, 0, 0], ["Sr", "6c", 0, 0, 0.1833], ["Sr", "6c", 0, 0, 0.2836], ["Ga", "3b", 0, 0, 0.5], ["Ga", "6c", 0, 0, 0.3764], ["Ga", "18h", 0.1604, 0.8396, 0.1004]], "relaxed_in": "r²SCAN", "starting_structure": "a guess, made by putting other elements into another crystal's structure, and relaxing or resizing it with learned potentials"}, "values": {"mean_charges_e": {"Sr": 1.27, "Ga": -0.7}, "charges_of_unlike_sites_e": {"Sr1": 1.32, "Sr2": 1.24, "Sr3": 1.26, "Ga1": -0.52, "Ga2": -1.1, "Ga3": -0.6}, "mean_basin_volumes_Å3": {"Sr": 20.4, "Ga": 25.8}}, "ground_state": {"method": "r²SCAN", "program": "our DFT code", "energy_above_hull_meV_per_atom": 106, "magnetic_order": "none"}, "notes_on_the_results": {"notes": ["The remaining notes are on the crystal's structure and ground state.", "Another structure of this formula, one built by analogy with a form of Eu₅Ga₉, in space group Cmcm, lies 68 meV per atom below the crystal."]}, "run_times": {"this_property": ["Our DFT code, r²SCAN single point with Bader charges (14 atoms, 338 k-points): 9 s on 16 vCPUs (AMD EPYC)."]}}